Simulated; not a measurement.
{"material": "P4₁2₁2 Ti₅Si₄(100) on Cmcm BaZnOS(110)", "family": "metals on semiconductors and insulators", "design": {"substrate": "BaZnOS", "film": "Ti5Si4", "fit": 1}, "method": "One abrupt interface between two stoichiometric slabs in vacuum, at 0 K, with the film strained to the substrate. Indices are on the axes of each space group's standard setting. Each crystal was relaxed beforehand in r²SCAN+rVV10 in VASP. The learned potential PET-MAD ranked its faces and endings, and with D3 chose the arrangement, and but for magnetic metals and some other magnets set the film's thinning and inner displacements and each slab's far face, which DFT holds as they are. r²SCAN+rVV10 in our DFT code (PAW, 480 eV, dipole correction) relaxed up to 6 Å on each side of the interface, and the same atoms of each slab alone, for up to three pairs of endings. The values are those of the pair with the highest work of separation less the cost of its two cuts, which is the potential's less what the bare slabs gain in DFT. Band edges are those of the unstrained bulk crystals in HSE06, plus any spin–orbit shift from r²SCAN in VASP, lined up by the atoms' potentials in each slab's middle, and followed to the interface along any field there.", "check_against_measurements": {"summary": "The barriers were compared with published measurements on 249 pairs, whatever face was measured and with a pair's two barriers related by its measured gap, and were 0.45 eV off for electrons and 0.53 for holes (root mean square), with the largest misses on wide gaps. Their differences between two substrates under one metal beat predicting none, though for electrons only narrowly without the gaps of over 5 eV, but those between two metals on one substrate didn't: they were 0.44 eV off against 0.38, though 70% of those measured at 0.2 eV or more had the right sign. The works were compared with those of 62 pairs, mostly from liquid drops on ceramics or glass and then raised by 28% (the median by which the solid metals' calculated surface energies exceed their liquids' measured surface tensions), and were 0.76 J/m² too high on average, most of all on nitrides, SiC and diamond, and their differences were worse than predicting none (1.04 against 0.54 J/m²). The dipole is unchecked. Where two metals' barriers were calculated to differ by 0.65 eV or more, the measured difference was typically a third of that, so a ranking of metals is the calculation's, and may not hold in real contacts. The 25 electron barriers that were calculated at 0.6 eV or less, with 1.5 eV or more for holes, were 0.5 eV too low on average. About a fifth of the library was added after this comparison: most of its magnets, ordered alloys and semimetals, every crystal of over 24 atoms, and those with Pr, Nd or a noble gas. Eleven electron barriers with those metals, seven of them Cr's, were then 0.77 eV off, or 0.43 without Cr on BN, which was 2.2 eV too low. Three more were stopped unfinished.", "properties": {"electron barrier": {"bar": "missed, with an error in a change of substrate of 0.63 eV, against a bar of 0.40 and 1.31 for predicting no change", "least_change_taken_as_resolved": "0.65 eV"}, "hole barrier": {"bar": "missed, with an error in a change of substrate of 0.80 eV, against a bar of 0.40 and 1.71 for predicting no change", "least_change_taken_as_resolved": "0.8 eV"}}, "failed": {"a barrier's change between two metals on one substrate": "an error of 0.44 eV, against a bar of 0.40 and 0.38 for predicting no change", "work of separation": "an error in a change of 1.04 J/m², against a bar of 0.45 and 0.54 for predicting no change"}}, "known_limit": "Against measurements of liquid metals on crystals with a gap, this method's works of separation did worse than predicting no change. They are those of ideal, clean faces, and can be many times the measured ones, above all on diamond, SiC and nitrides. Our DFT code often warns that a k-mesh, which is shifted off Γ, lacks the crystal's symmetry. For 107 bulk crystals with that warning, the HSE06 gaps were within 0.1 eV of VASP's. Its effect on the slabs is untested.", "warnings": ["Only those faces of Ti₅Si₄ that have small cells were tried, so it may have one of lower energy.", "Nothing tests how far the two crystals would react in time, or whether this interface could be grown. Other faces, endings or oxygen contents can give very different values."], "caution": "Some of these results are doubtful; see the notes after them.", "substrate": {"formula": "BaZnOS", "space_group": "Cmcm", "lattice_lengths_A": [3.932, 12.838, 6.094], "face": "(110)", "cells_in_the_ending": 1, "outer_planes_before_relaxing": "Zn, O₂ at 0.4 Å, Zn at 0.7 Å, S at 1.5 Å", "on_the_relaxed_bare_face": "each element's outermost atom lies at a depth of 0.0 Å for Zn, 0.4 Å for O, 1.1 Å for S and 1.5 Å for Ba", "hse06_gap_eV": 3.38, "r2scan_rvv10_gap_without_spin_orbit_coupling_eV": 2.62, "spin_orbit_coupling_included": true, "bare_ionisation_energy_eV": 5.3, "bare_electron_affinity_eV": 1.92}, "film": {"formula": "Ti5Si4", "space_group": "P4_12_12", "lattice_lengths_A": [6.679, 6.679, 12.144], "face": "(100)", "cells_in_the_ending": 1, "outer_planes_before_relaxing": "Ti₂Si, Ti₂Si at 0.4 Å, Ti₃Si at 1.3 Å, Si₂ at 1.7 Å", "on_the_relaxed_bare_face": "each element's outermost atom lies at a depth of 0.0 Å for Si and 0.3 Å for Ti", "note": "The lattice lengths are the unstrained crystal's, and the bare levels the strained film's.", "bare_work_function_eV": 3.88}, "fit": "1 cell of Ti₅Si₄(100) on 2 of BaZnOS(110), with [010] along [1-10], in 81.8 Å² and 152 atoms; the film is strained by +0.5% and +0.4% in the plane and −0.1% along its normal", "values": {"electron_barrier_eV": 1.14, "hole_barrier_eV": 2.24, "work_of_separation_J_per_m2": 2.76, "shortest_distance_across_A": 1.74, "interface_dipole_eV": 0.83}, "standard_errors": {}, "definitions": {"electron_barrier_eV": "The substrate's conduction edge less the Fermi level.", "hole_barrier_eV": "The Fermi level less the substrate's valence edge.", "work_of_separation_J_per_m2": "The energy to part the interface into two relaxed slabs, with the film still strained.", "shortest_distance_across_A": "The shortest distance between an atom of the substrate and one of the film.", "interface_dipole_eV": "How far joining raises the film's levels against the substrate's, from where a common vacuum level puts them."}, "search": ["the learned potential PET-MAD, with D3's dispersion, relaxed 126 placings of 9 pairs of endings, and has a work of separation of 2.79 J/m² for this one", "BaZnOS ends, before relaxing and in one cell of its face, in Zn, O₂ at 0.4 Å, Zn at 0.7 Å, S at 1.5 Å", "Ti₅Si₄ ends, before relaxing and in one cell of its face, in Ti₂Si, Ti₂Si at 0.4 Å, Ti₃Si at 1.3 Å, Si₂ at 1.7 Å", "Ti₅Si₄ is chiral, and the search may have laid it in either hand"], "other_endings": ["in the same DFT with Ti₅Si₄ ending in Ti₃Si, Si₂ at 0.4 Å, TiSi₂ at 1.1 Å, Ti₂Si at 1.4 Å, which ranks 0.21 J/m² behind: electron barrier 1.01 eV, hole barrier 2.37 eV, dipole +0.87 eV and work of separation 2.54 J/m², with a bare work function of 3.79 eV for Ti₅Si₄ and Ti–O nearest across (its joined cell's furthest atom, of O, moved 2.38 Å; less sure, for a rearranged joined cell and the start of a reaction or of mixing)", "in the same DFT with Ti₅Si₄ ending in Si, Ti₂ at 0.3 Å, Ti₃Si at 1.3 Å, Si₂ at 1.7 Å (the cut goes through a plane of Ti₄Si, and leaves it partly filled, with Ti₂), which ranks 0.35 J/m² behind: electron barrier 1.53 eV, hole barrier 1.85 eV, dipole +0.82 eV and work of separation 2.26 J/m², with a bare work function of 4.27 eV for Ti₅Si₄ and Ti–O nearest across (its joined cell's furthest atom, of Zn, moved 1.90 Å; less sure, for a rearranged joined cell and the start of a reaction or of mixing)"], "bonding": "shortest distance across 1.74 Å (Si–O, the film's atom first); contacts within 1.17 times their covalent radii and 0.7 Å of both atoms' shortest: Si–O 1.2 per nm² at 1.74 Å, Ti–O 8.6 per nm² at 1.81–2.11 Å, Si–Zn 4.9 per nm² at 2.41–2.66 Å, Ti–Zn 6.1 per nm² at 2.51–3.06 Å", "structure": {"cell_A": [[0.0, 6.713, 0.0], [-12.189, 0.0, 0.0], [0.0, 0.0, 44.8]], "symbols": "S Ba Ba S Zn O O Zn S Ba Ba S Zn O O Zn S Ba Ba S Zn O O Zn S Ba Ba S Zn O O Zn S Ba Ba S Zn O O Zn S Ba Ba S Zn O O Zn S Ba Ba S Zn O O Zn S Ba Ba S Zn O O Zn S Ba Ba S Zn O O Zn S Ba Ba S Zn O O Zn Si Ti Ti Ti Si Si Si Si Ti Ti Ti Si Si Ti Ti Ti Ti Si Si Ti Ti Ti Si Si Si Si Ti Ti Ti Si Si Ti Ti Ti Ti Si Si Ti Ti Ti Si Si Si Si Ti Ti Ti Si Si Ti Ti Ti Ti Si Si Ti Ti Ti Si Si Si Si Ti Ti Ti Si Si Ti Ti Ti Ti Si", "substrate_atoms": 80, "positions_from_the_learned_potential_A": [[-4.57, 3.46, 6.62], [-1.52, 2.95, 7.2], [-4.57, 0.07, 7.87], [-1.53, 6.02, 7.96], [-4.57, 3.24, 8.89], [-3.03, 2.08, 9.37], [-6.12, 2.08, 9.37], [-1.52, 0.82, 9.69], [-4.57, 5.02, 10.44], [-1.52, 3.99, 10.82], [-4.57, 1.37, 11.59], [-1.53, 0.29, 11.94], [-4.57, 4.47, 12.71], [-3.05, 3.26, 13.08], [-6.09, 3.26, 13.08], [-1.52, 2.05, 13.45], [-4.57, 6.21, 14.23], [-1.52, 5.15, 14.56], [-4.57, 2.52, 15.36], [-1.52, 1.46, 15.69], [-4.57, 5.62, 16.47], [-3.05, 4.41, 16.84], [-6.09, 4.41, 16.84], [-1.52, 3.2, 17.21], [-4.57, 0.65, 17.99], [-1.52, 6.3, 18.32], [-4.57, 3.67, 19.12], [-1.52, 2.61, 19.45], [-4.5, 0.05, 20.2], [-3.07, 5.48, 20.63], [-6.08, 5.61, 20.52], [-1.5, 4.33, 21.02], [-4.44, 1.64, 21.92], [-1.38, 0.66, 22.66], [-4.6, 4.99, 22.8], [-1.74, 3.72, 23.36], [-5.08, 1.76, 24.09], [-2.82, 0.35, 25.1], [-5.61, 0.11, 25.06], [-0.55, 4.19, 25.26], [-10.67, 3.46, 6.62], [-7.62, 2.95, 7.2], [-10.67, 0.07, 7.87], [-7.62, 6.02, 7.96], [-10.67, 3.24, 8.89], [-9.13, 2.08, 9.37], [-0.02, 2.08, 9.37], [-7.62, 0.82, 9.69], [-10.66, 5.02, 10.44], [-7.62, 3.99, 10.82], [-10.67, 1.37, 11.59], [-7.62, 0.29, 11.94], [-10.67, 4.47, 12.71], [-9.14, 3.26, 13.08], [0.0, 3.26, 13.08], [-7.62, 2.05, 13.45], [-10.67, 6.21, 14.23], [-7.62, 5.15, 14.56], [-10.67, 2.52, 15.36], [-7.62, 1.46, 15.69], [-10.67, 5.62, 16.47], [-9.14, 4.41, 16.84], [0.0, 4.41, 16.84], [-7.62, 3.2, 17.21], [-10.67, 0.65, 17.99], [-7.62, 6.3, 18.32], [-10.67, 3.67, 19.12], [-7.62, 2.61, 19.45], [-10.74, 0.11, 20.26], [-9.15, 5.62, 20.55], [-12.17, 5.55, 20.77], [-7.63, 4.41, 20.81], [-10.7, 1.8, 21.88], [-7.63, 0.75, 21.95], [-10.47, 4.93, 22.88], [-7.35, 3.67, 22.89], [-10.04, 1.9, 24.32], [-8.94, 0.13, 24.03], [-0.21, 6.32, 25.0], [-7.89, 3.66, 25.04], [-6.56, 6.66, 38.18], [-12.13, 1.0, 38.18], [-1.11, 4.71, 37.75], [-7.47, 2.32, 37.99], [-8.17, 4.97, 37.89], [-2.35, 0.42, 37.73], [-3.5, 3.38, 37.24], [-9.74, 1.32, 37.29], [-10.6, 5.63, 37.06], [-4.88, 1.14, 36.71], [-5.83, 4.51, 36.94], [-11.52, 3.05, 36.87], [-0.61, 6.58, 36.09], [-9.04, 3.5, 36.0], [-7.89, 0.16, 35.8], [-1.76, 2.22, 35.74], [-2.96, 5.49, 35.86], [-6.71, 2.56, 35.58], [-5.38, 5.87, 34.94], [-12.01, 4.53, 34.9], [-10.9, 1.12, 34.82], [-4.43, 3.35, 34.71], [-3.66, 0.82, 34.49], [-9.59, 5.43, 34.52], [-8.43, 2.13, 33.94], [-2.15, 4.22, 33.85], [-1.38, 0.01, 33.64], [-7.09, 4.49, 33.57], [-6.01, 1.19, 33.54], [-0.43, 2.55, 33.46], [-11.29, 5.85, 32.85], [-2.87, 2.16, 32.58], [-4.03, 5.55, 32.56], [-10.14, 3.47, 32.54], [-8.95, 0.16, 32.52], [-5.21, 3.17, 32.25], [-6.53, 6.49, 31.6], [-12.09, 1.13, 31.55], [-0.98, 4.54, 31.52], [-7.47, 2.31, 31.41], [-8.26, 4.81, 31.23], [-2.32, 0.21, 31.17], [-3.47, 3.61, 30.6], [-9.76, 1.45, 30.58], [-10.55, 5.67, 30.38], [-4.79, 1.2, 30.29], [-5.92, 4.47, 30.22], [-11.47, 3.14, 30.15], [-0.63, 6.56, 29.45], [-9.02, 3.44, 29.27], [-7.86, 0.09, 29.32], [-1.76, 2.27, 29.17], [-2.95, 5.56, 29.16], [-6.67, 2.42, 28.94], [-5.4, 6.0, 28.35], [-12.01, 4.57, 28.17], [-10.87, 1.1, 28.22], [-4.44, 3.42, 28.12], [-3.66, 0.97, 27.93], [-9.55, 5.48, 28.0], [-8.42, 1.91, 27.3], [-2.19, 4.25, 27.2], [-1.39, 0.03, 26.7], [-7.15, 4.4, 27.34], [-5.98, 1.17, 26.68], [-0.4, 2.36, 26.81], [-11.14, 6.02, 26.16], [-2.92, 2.23, 25.84], [-4.08, 5.87, 26.11], [-10.13, 3.57, 26.38], [-8.73, 6.56, 25.8], [-5.28, 3.54, 25.71]], "relaxed_positions_A": [[-4.57, 3.46, 6.62], [-1.52, 2.95, 7.2], [-4.57, 0.07, 7.87], [-1.53, 6.02, 7.96], [-4.57, 3.24, 8.89], [-3.03, 2.08, 9.37], [-6.12, 2.08, 9.37], [-1.52, 0.82, 9.69], [-4.57, 5.02, 10.44], [-1.52, 3.99, 10.82], [-4.57, 1.37, 11.59], [-1.53, 0.29, 11.94], [-4.57, 4.47, 12.71], [-3.05, 3.26, 13.08], [-6.09, 3.26, 13.08], [-1.52, 2.05, 13.45], [-4.57, 6.21, 14.23], [-1.52, 5.15, 14.56], [-4.57, 2.52, 15.36], [-1.52, 1.46, 15.69], [-4.57, 5.62, 16.47], [-3.05, 4.41, 16.84], [-6.09, 4.41, 16.84], [-1.52, 3.2, 17.21], [-4.57, 0.65, 17.99], [-1.52, 6.3, 18.32], [-4.57, 3.67, 19.12], [-1.52, 2.61, 19.45], [-4.5, 0.05, 20.2], [-3.07, 5.48, 20.6], [-6.08, 5.6, 20.51], [-1.49, 4.35, 21.0], [-4.45, 1.62, 21.94], [-1.38, 0.65, 22.66], [-4.61, 4.96, 22.78], [-1.7, 3.78, 23.3], [-5.08, 1.82, 24.12], [-2.79, 0.39, 25.19], [-5.54, 0.17, 25.14], [-0.58, 4.19, 25.28], [-10.67, 3.46, 6.62], [-7.62, 2.95, 7.2], [-10.67, 0.07, 7.87], [-7.62, 6.02, 7.96], [-10.67, 3.24, 8.89], [-9.13, 2.08, 9.37], [-0.02, 2.08, 9.37], [-7.62, 0.82, 9.69], [-10.66, 5.02, 10.44], [-7.62, 3.99, 10.82], [-10.67, 1.37, 11.59], [-7.62, 0.29, 11.94], [-10.67, 4.47, 12.71], [-9.14, 3.26, 13.08], [0.0, 3.26, 13.08], [-7.62, 2.05, 13.45], [-10.67, 6.21, 14.23], [-7.62, 5.15, 14.56], [-10.67, 2.52, 15.36], [-7.62, 1.46, 15.69], [-10.67, 5.62, 16.47], [-9.14, 4.41, 16.84], [0.0, 4.41, 16.84], [-7.62, 3.2, 17.21], [-10.67, 0.65, 17.99], [-7.62, 6.3, 18.32], [-10.67, 3.67, 19.12], [-7.62, 2.61, 19.45], [-10.73, 0.11, 20.26], [-9.15, 5.62, 20.53], [-12.17, 5.56, 20.73], [-7.64, 4.41, 20.8], [-10.71, 1.78, 21.88], [-7.63, 0.74, 21.94], [-10.48, 4.95, 22.89], [-7.42, 3.66, 22.87], [-10.04, 1.91, 24.3], [-8.89, 0.14, 24.05], [-0.19, 6.31, 25.03], [-7.84, 3.75, 25.06], [-6.56, 6.65, 38.25], [-12.13, 0.99, 38.25], [-1.11, 4.7, 37.82], [-7.47, 2.31, 38.06], [-8.17, 4.96, 37.96], [-2.35, 0.41, 37.8], [-3.5, 3.37, 37.31], [-9.75, 1.31, 37.36], [-10.6, 5.62, 37.12], [-4.88, 1.13, 36.78], [-5.83, 4.5, 37.01], [-11.53, 3.04, 36.94], [-0.62, 6.57, 36.16], [-9.05, 3.49, 36.07], [-7.89, 0.15, 35.87], [-1.76, 2.21, 35.81], [-2.96, 5.48, 35.93], [-6.71, 2.55, 35.65], [-5.39, 5.87, 35.01], [-12.02, 4.52, 34.96], [-10.9, 1.11, 34.89], [-4.43, 3.34, 34.78], [-3.66, 0.81, 34.56], [-9.6, 5.42, 34.59], [-8.44, 2.12, 34.0], [-2.16, 4.21, 33.92], [-1.38, -0.0, 33.71], [-7.09, 4.48, 33.64], [-6.01, 1.18, 33.61], [-0.43, 2.54, 33.53], [-11.29, 5.84, 32.92], [-2.88, 2.15, 32.65], [-4.03, 5.55, 32.63], [-10.14, 3.46, 32.61], [-8.95, 0.16, 32.59], [-5.21, 3.16, 32.32], [-6.53, 6.48, 31.67], [-12.09, 1.12, 31.62], [-0.98, 4.54, 31.59], [-7.48, 2.3, 31.48], [-8.26, 4.8, 31.3], [-2.32, 0.2, 31.24], [-3.47, 3.6, 30.66], [-9.76, 1.45, 30.64], [-10.54, 5.66, 30.44], [-4.78, 1.19, 30.34], [-5.92, 4.46, 30.27], [-11.47, 3.13, 30.21], [-0.63, 6.56, 29.52], [-9.0, 3.44, 29.34], [-7.84, 0.09, 29.35], [-1.76, 2.25, 29.25], [-2.96, 5.56, 29.22], [-6.67, 2.41, 29.0], [-5.4, 5.98, 28.39], [-11.98, 4.57, 28.22], [-10.86, 1.11, 28.27], [-4.43, 3.41, 28.16], [-3.65, 0.95, 28.01], [-9.56, 5.49, 28.05], [-8.41, 1.91, 27.35], [-2.16, 4.23, 27.26], [-1.38, 0.05, 26.72], [-7.18, 4.36, 27.41], [-5.97, 1.19, 26.75], [-0.44, 2.39, 26.9], [-11.13, 6.02, 26.2], [-2.96, 2.23, 25.91], [-4.06, 5.92, 26.13], [-10.13, 3.56, 26.44], [-8.74, 6.58, 25.84], [-5.28, 3.59, 25.74]], "largest_force_eV_per_A": 0.023}, "notes_on_the_results": {"warnings": ["The joined cell has rearranged, moving an atom of Zn in BaZnOS by 1.8 Å, and another search could end elsewhere.", "The crystals have begun to react or mix, and the values include that. These atoms have lost at least half of their shortest bonds to their own crystal, and are bonded to the other: 2 Zn of BaZnOS (from O to Si), 3 O of BaZnOS (from Zn to Ti), 2 Zn of BaZnOS (from O to Ti) and 1 O of BaZnOS (from Zn to Si)."]}, "run_times": ["structure search with the learned potential PET-MAD and D3 (152 atoms): 581 s on 16 vCPUs (Intel Xeon).", "r²SCAN+rVV10 potentials and edges of a bulk crystal in our DFT code (8 atoms): 7 s on 16 vCPUs (Intel Xeon).", "HSE06 band edges of a bulk crystal in our DFT code (8 atoms): 10 s on 16 vCPUs (AMD EPYC).", "r²SCAN+rVV10 relaxation of a slab in our DFT code, 7 runs (72 to 152 atoms): 85 to 890 s each on 16 vCPUs (AMD EPYC).", "r²SCAN+rVV10 single point of a slab in our DFT code, 3 runs (152 atoms): 228 to 345 s each on 60 vCPUs (Intel Xeon).", "r²SCAN+rVV10 single point of a slab in our DFT code, 4 runs (72 to 80 atoms): 93 to 154 s each on 16 vCPUs (AMD EPYC)."]}